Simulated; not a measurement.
{"series": "Wet etching by F⁻, with 3 further water molecules: Si–SiH₃, with F or SiH₃ on the centre", "what_changes": "the number of SiH₃ groups on the centre", "about": "These values are gathered from the members' own records, and the series may have further members that aren't given here. A pair of members is compared in the methods that have both. The methods disagree on it if two put it in opposite orders, each by more than any stated margin, and it's otherwise too close to tell if one is within that margin. Signs are counted likewise. A percentage is null where the mean size is within the margin. Agreement between methods doesn't show that they're right.", "quantities": [{"quantity": "the free-energy barrier at 25 °C, in kJ/mol, as the largest rise from the separate reactants, their complex or an intermediate", "methods_and_checks": ["Each cluster is a free molecule, whose name gives the bond that breaks after a dash, or as atoms 1 and 2 of its SMILES, and one step's rate isn't a film's etch rate. The functionals' values are def2-TZVPD single points by PySCF 2.15.1, in SMD water unless another continuum is named, on B3LYP-D4's structures, which a learned potential proposed, and with B3LYP-D4's vibrations. Any CCSD(T) is Psi4 1.11's DLPNO, with MP2's correction to the basis limit and ωB97M-V's solvation. The separate reactants are the cluster alone, and the etchant with its waters, each at 1 mol/L but for water, which is pure. Every method's barrier is along the path whose top is the lowest found by ωB97M-V, though it may start from a minimum beside that path, and every method's highest free energy is on that same path, which needn't be the lowest by the other methods. These calculations missed their check against measurements. ωB97M-V's barriers are 13 kJ/mol (17%) off on average for molecules in water, and order 49 of 53 clearly different pairs rightly, but its differences are about as far off as the measured ones are large. Against films' etch rates it's 27 kJ/mol (30%) off for Si, Ge and their compounds, and 44 (54%) too low for metals' oxides. It orders only 24 of 35 clear pairs of films rightly, and wrongly makes nitride faster than silica in dilute HF, and Ge slower than Si in H₂O₂."], "members": [{"member": "SiF₃–SiH₃", "note": "Associative.", "ωB97M-V": 74.4, "PBE0-D3(BJ)": 77.1, "r²SCAN-D4": 66.9, "LC-ωPBE-D3(BJ)": 91.4, "CCSD(T)": 82.0, "ωB97M-V in C-PCM": 72.2}, {"member": "Si(SiH₃)F₂–SiH₃", "note": "Associative.", "ωB97M-V": 56.6, "PBE0-D3(BJ)": 59.9, "r²SCAN-D4": 54.7, "LC-ωPBE-D3(BJ)": 74.2, "CCSD(T)": 58.7, "ωB97M-V in C-PCM": 55.6}, {"member": "Si(SiH₃)₂F–SiH₃", "note": "Associative.", "ωB97M-V": 71.6, "PBE0-D3(BJ)": 83.8, "r²SCAN-D4": 71.7, "LC-ωPBE-D3(BJ)": 95.3, "CCSD(T)": 85.5, "ωB97M-V in C-PCM": 65.4}, {"member": "Si(SiH₃)₃–SiH₃", "note": "Direct.", "ωB97M-V": 128.7, "PBE0-D3(BJ)": 137.7, "r²SCAN-D4": 133.1, "LC-ωPBE-D3(BJ)": 153.9, "CCSD(T)": 143.3, "ωB97M-V in C-PCM": 126.9}], "agreement": {"margin": 4.0, "all methods": {"on_each_member's_sign": {"agree": 4, "disagree": 0}, "on_each_pair's_order": {"agree": 5, "disagree": 1}}, "PBE0-D3(BJ) against ωB97M-V": {"on_each_member's_sign": {"agree": 4, "disagree": 0}, "on_each_pair's_order": {"agree": 5, "disagree": 0, "too_close_to_tell": 1}, "mean_difference": 6.8, "mean_absolute_difference_as_percent_of_the_mean_size": 8.2, "mean_absolute_difference_in_changes_between_members_as_percent_of_their_mean_size": 15.6}, "r²SCAN-D4 against ωB97M-V": {"on_each_member's_sign": {"agree": 4, "disagree": 0}, "on_each_pair's_order": {"agree": 5, "disagree": 0, "too_close_to_tell": 1}, "mean_difference": -1.22, "mean_absolute_difference_as_percent_of_the_mean_size": 4.2, "mean_absolute_difference_in_changes_between_members_as_percent_of_their_mean_size": 17.2}, "LC-ωPBE-D3(BJ) against ωB97M-V": {"on_each_member's_sign": {"agree": 4, "disagree": 0}, "on_each_pair's_order": {"agree": 5, "disagree": 0, "too_close_to_tell": 1}, "mean_difference": 20.9, "mean_absolute_difference_as_percent_of_the_mean_size": 25.2, "mean_absolute_difference_in_changes_between_members_as_percent_of_their_mean_size": 14.0}, "CCSD(T) against ωB97M-V": {"on_each_member's_sign": {"agree": 4, "disagree": 0}, "on_each_pair's_order": {"agree": 5, "disagree": 0, "too_close_to_tell": 1}, "mean_difference": 9.55, "mean_absolute_difference_as_percent_of_the_mean_size": 11.5, "mean_absolute_difference_in_changes_between_members_as_percent_of_their_mean_size": 20.0}, "ωB97M-V in C-PCM against ωB97M-V": {"on_each_member's_sign": {"agree": 4, "disagree": 0}, "on_each_pair's_order": {"agree": 5, "disagree": 0, "too_close_to_tell": 1}, "mean_difference": -2.8, "mean_absolute_difference_as_percent_of_the_mean_size": 3.4, "mean_absolute_difference_in_changes_between_members_as_percent_of_their_mean_size": 7.3}}}, {"quantity": "the path's highest free energy above the separate reactants at 25 °C, in kJ/mol", "methods_and_checks": ["Each cluster is a free molecule, whose name gives the bond that breaks after a dash, or as atoms 1 and 2 of its SMILES, and one step's rate isn't a film's etch rate. The functionals' values are def2-TZVPD single points by PySCF 2.15.1, in SMD water unless another continuum is named, on B3LYP-D4's structures, which a learned potential proposed, and with B3LYP-D4's vibrations. Any CCSD(T) is Psi4 1.11's DLPNO, with MP2's correction to the basis limit and ωB97M-V's solvation. The separate reactants are the cluster alone, and the etchant with its waters, each at 1 mol/L but for water, which is pure. Every method's barrier is along the path whose top is the lowest found by ωB97M-V, though it may start from a minimum beside that path, and every method's highest free energy is on that same path, which needn't be the lowest by the other methods. These calculations missed their check against measurements. ωB97M-V's barriers are 13 kJ/mol (17%) off on average for molecules in water, and order 49 of 53 clearly different pairs rightly, but its differences are about as far off as the measured ones are large. Against films' etch rates it's 27 kJ/mol (30%) off for Si, Ge and their compounds, and 44 (54%) too low for metals' oxides. It orders only 24 of 35 clear pairs of films rightly, and wrongly makes nitride faster than silica in dilute HF, and Ge slower than Si in H₂O₂."], "members": [{"member": "SiF₃–SiH₃", "ωB97M-V": 51.2, "PBE0-D3(BJ)": 59.4, "r²SCAN-D4": 43.9, "LC-ωPBE-D3(BJ)": 74.3, "CCSD(T)": 63.4, "ωB97M-V in C-PCM": 45.8}, {"member": "Si(SiH₃)F₂–SiH₃", "ωB97M-V": 46.7, "PBE0-D3(BJ)": 58.1, "r²SCAN-D4": 47.1, "LC-ωPBE-D3(BJ)": 72.6, "CCSD(T)": 56.4, "ωB97M-V in C-PCM": 42.1}, {"member": "Si(SiH₃)₂F–SiH₃", "ωB97M-V": 71.6, "PBE0-D3(BJ)": 83.8, "r²SCAN-D4": 71.7, "LC-ωPBE-D3(BJ)": 95.3, "CCSD(T)": 85.5, "ωB97M-V in C-PCM": 65.4}, {"member": "Si(SiH₃)₃–SiH₃", "ωB97M-V": 128.7, "PBE0-D3(BJ)": 137.7, "r²SCAN-D4": 133.1, "LC-ωPBE-D3(BJ)": 153.9, "CCSD(T)": 143.3, "ωB97M-V in C-PCM": 126.9}], "agreement": {"margin": 4.0, "all methods": {"on_each_member's_sign": {"agree": 4, "disagree": 0}, "on_each_pair's_order": {"agree": 5, "disagree": 0, "too_close_to_tell": 1}}, "PBE0-D3(BJ) against ωB97M-V": {"on_each_member's_sign": {"agree": 4, "disagree": 0}, "on_each_pair's_order": {"agree": 5, "disagree": 0, "too_close_to_tell": 1}, "mean_difference": 10.2, "mean_absolute_difference_as_percent_of_the_mean_size": 13.7, "mean_absolute_difference_in_changes_between_members_as_percent_of_their_mean_size": 5.4}, "r²SCAN-D4 against ωB97M-V": {"on_each_member's_sign": {"agree": 4, "disagree": 0}, "on_each_pair's_order": {"agree": 5, "disagree": 0, "too_close_to_tell": 1}, "mean_difference": -0.6, "mean_absolute_difference_as_percent_of_the_mean_size": 4.1, "mean_absolute_difference_in_changes_between_members_as_percent_of_their_mean_size": 13.3}, "LC-ωPBE-D3(BJ) against ωB97M-V": {"on_each_member's_sign": {"agree": 4, "disagree": 0}, "on_each_pair's_order": {"agree": 5, "disagree": 0, "too_close_to_tell": 1}, "mean_difference": 24.5, "mean_absolute_difference_as_percent_of_the_mean_size": 32.8, "mean_absolute_difference_in_changes_between_members_as_percent_of_their_mean_size": 3.7}, "CCSD(T) against ωB97M-V": {"on_each_member's_sign": {"agree": 4, "disagree": 0}, "on_each_pair's_order": {"agree": 6, "disagree": 0}, "mean_difference": 12.6, "mean_absolute_difference_as_percent_of_the_mean_size": 16.9, "mean_absolute_difference_in_changes_between_members_as_percent_of_their_mean_size": 6.2}, "ωB97M-V in C-PCM against ωB97M-V": {"on_each_member's_sign": {"agree": 4, "disagree": 0}, "on_each_pair's_order": {"agree": 5, "disagree": 0, "too_close_to_tell": 1}, "mean_difference": -4.5, "mean_absolute_difference_as_percent_of_the_mean_size": 6.0, "mean_absolute_difference_in_changes_between_members_as_percent_of_their_mean_size": 5.3}}}]}